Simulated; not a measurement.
{"formula": "Sc3RuIn3Si2", "space_group": "P-62m", "property": "Bader charges", "method": {"name": "r²SCAN, with Bader's analysis of the density", "program": "our DFT code", "known_error": "In our tests on over 100 crystals, our DFT code's and VASP's mean charges of an element differed by 0.01 e in the median, and by about 0.3 e at most, in perchlorates, where our DFT code's match a calculation with all the electrons."}, "notes": ["A Bader charge is not an oxidation state: in a salt it's usually smaller, and in an alloy it also counts how the atoms share the space.", "Our own script averages the atoms' charges, and gives any maximum of the density on a bond between two like atoms of a non-metal or metalloid to those atoms.", "Electrons between the atoms, as in an electride, count as an atom's unless the density has a maximum there."], "structure": {"cell": {"a": 7.016, "c": 4.126}, "sites": [["Sc", "3f", 0.4055, 0, 0], ["Ru", "1a", 0, 0, 0], ["In", "3g", 0.7475, 0, 0.5], ["Si", "2d", "1/3", "2/3", 0.5]], "relaxed_in": "r²SCAN", "starting_structure": "a guess, made by putting other elements into a known structure and scaling its cell"}, "values": {"mean_charges_e": {"Sc": 1.54, "Ru": -1.43, "In": -0.05, "Si": -1.52}, "mean_basin_volumes_Å3": {"Sc": 12.2, "Ru": 23.0, "In": 21.0, "Si": 26.6}}, "ground_state": {"method": "r²SCAN", "program": "our DFT code", "energy_above_hull_meV_per_atom": 153, "magnetic_order": "none"}, "run_times": {"this_property": ["Our DFT code, r²SCAN single point with Bader charges (9 atoms, 588 k-points): 22 s on 4 vCPUs (AMD EPYC)."]}}